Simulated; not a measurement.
{"formula": "Cs4OAt2", "space_group": "I4/mmm", "property": "band gap", "method": {"name": "HSE06, without phonons or spin–orbit coupling, but for the values that name the coupling", "program": "dft", "known_error": "In our tests on 150 semiconductors to which it gave 1 to 4 eV, HSE06 missed the measured gap by 0.3 eV on average, and was up to about 1 eV too narrow in ionic ones."}, "notes": ["The change that spin–orbit coupling makes to the gap is from HSE06 made self-consistent with it.", "The remaining notes are on the crystal's structure and ground state.", "Nearly all the compounds of At from which the hull is built are copies of like elements' compounds, so a missing competing phase is likelier than usual.", "Spin–orbit coupling, left out unless a result names it, is strong in At. In our r²SCAN tests it raised four astatides' formation energies by 0.2 eV per At atom, lowered KAtF₄'s by as much, and narrowed the astatides' gaps by up to 0.9 eV."], "structure": {"cell": {"a": 5.85, "c": 19.194}, "sites": [["Cs", "4c", 0, 0.5, 0], ["Cs", "4e", 0, 0, 0.1452], ["O", "2a", 0, 0, 0], ["At", "4e", 0, 0, 0.3554]], "relaxed_in": "r²SCAN+rVV10", "starting_structure": "a guess, made by putting other elements into another crystal's structure, with its cell estimated from like compounds, by learned potentials and a fit to DFT's volumes"}, "values": {"band_gap_eV": 1.74, "gap_type": "direct", "valence_top_at": "Γ", "conduction_bottom_at": "Γ", "least_direct_gap_eV": 1.74, "band_gap_with_spin_orbit_eV": 1.71, "least_direct_gap_with_spin_orbit_eV": 1.71}, "ground_state": {"method": "r²SCAN+rVV10", "program": "dft", "energy_above_hull_meV_per_atom": 39, "band_gap_eV": 0.97, "band_gap_with_spin_orbit_eV": 0.96, "magnetic_order": "none"}, "notes_on_the_results": {"notes": ["The coupling changes the ground state's gap by at most a third, and on average narrows its direct gaps by under a third of the least one, so the bands are taken not to be inverted by it."]}, "run_times": {"this_property": ["HSE06 single point with band energies, 3 runs (7 atoms): from 8 s (25 k-points, bands at 2 k-points) to 43 s (75 k-points, bands at 2 k-points) on 16 vCPUs, summing to 74 s.", "HSE06+SOC single point (7 atoms, 32 k-points): 2.5 min on 16 vCPUs (AMD EPYC).", "Together these used 59 vCPU-minutes."]}}